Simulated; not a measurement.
{"title": "Ordered monolayers of R–NH₂ (R = octadecyl) on bare Cu(111)", "method": "Plane-wave PAW DFT in VASP 6.6.1, at 0 K with no vibrations. rev-vdW-DF2 relaxed the structures, and r²SCAN+rVV10, optB88-vdW and BEEF-vdW are single points on those. The three vdW-DFs use VASP's recommended PAW datasets at 500 eV, and r²SCAN+rVV10 harder ones at 600 eV. The single points have real-space projectors, a dipole correction and on a metal a finer mesh of k-points than the relaxations. Smearing is Gaussian, of 0.15 eV on a metal and otherwise 0.03, and energies are extrapolated to none. At each density, rigid molecules with extended chains were packed from random starts, the learned potential PET-MAD-S with D3 relaxed and varied the best of those, and DFT relaxed the lowest few. The free molecule is the lowest of up to four conformers, with its chain extended.", "known_errors": "This kind of calculation missed our marks against measured monolayers, each of which was compared at its measured density, or else at the one with the lowest energy per molecule. For 33 layers the change of work function was off by 0.5 to 0.6 eV (69 to 87%, by the functional), mostly too negative, which is about as poor as guessing one value. Only 8 of those were measured from a clean face, and there rev-vdW-DF2 was off by 0.4 eV (56%). The tilts of 22 were off by 23° (109%), mostly too large. The thicknesses of 13 were off by 18%, and the densities of 18 by 19%, both mostly too small. The energies are unchecked. A second, harder search of 55 random layers found a packing over 0.1 eV lower for 3 of them, by up to 0.3 eV (16%). It moved their changes of work function, which depend strongly on the packing, by about 0.14 eV (12%) on average, and by up to 1.6 eV. Finer k-points moved 16 layers' energies by at most 0.02 eV (0.3% on average). The layer is a perfect crystal with at most three molecules in its cell, on a flat face. So small a cell can space the heads unevenly, which overstates a layer's crowding. A real layer has disordered chains, domains and pinholes, and may rebuild the face, as thiolates do on Cu, Ag and Au by binding adatoms. The search started from the stated form of the head, with acidic protons free to move, so another form may be lower. No barrier to forming the layer, or to its falling apart, was calculated. The energies leave out the entropy that a gas loses on binding, and any solvent, so they don't by themselves say which density forms. ", "face": {"name": "bare Cu(111)", "made": "The slab was cut from the bulk crystal, with 4 atomic layers. The lowest 2 are held at the bulk's places. It keeps the lattice constants of r²SCAN+rVV10, and was relaxed again in each layer's own cell."}, "molecule": {"formula": "C₁₈H₃₉N", "smiles": "NCCCCCCCCCCCCCCCCCC", "R": "octadecyl"}, "equation": "R–NH₂ → RNH₂*", "notation": "* marks what is on the face, and a negative energy is downhill from the clean face and the gas. A tilt is from the face's normal, and the thickness runs from the clean face's highest atom to each molecule's highest, both other than H, and is averaged over the cell's molecules. The change of work function is that of the vacuum level over the face, against that under the slab.", "layers": [{"molecules_per_nm²": 5.21, "area_per_molecule_Å²": 19.2, "molecules_in_the_cell": 2, "k_points": "5×10", "energy_of_the_equation_per_molecule_eV": {"rev-vdW-DF2": -1.96, "r²SCAN+rVV10": -2.1, "optB88-vdW": -2.6, "BEEF-vdW": -1.39}, "energy_per_area_in_rev-vdW-DF2_eV_per_nm²": -10.2, "work_function_of_the_clean_slab_eV": {"rev-vdW-DF2": 5.07, "r²SCAN+rVV10": 4.95, "optB88-vdW": 5.11, "BEEF-vdW": 4.99}, "tilt_of_each_tail_degrees": [24, 26], "thickness_Å": 23.1, "gauche_bonds_within_the_cell's_tails": 0, "each_molecule's_bonds_to_the_face_Å": ["N–Cu 2.17", "N–Cu 2.30"], "packings_relaxed_with_the_potential": 80, "DFT's_other_packings_above_it_eV_per_molecule": [0.01, 0.08]}, {"molecules_per_nm²": 4.55, "area_per_molecule_Å²": 22.0, "molecules_in_the_cell": 1, "k_points": "9×9", "energy_of_the_equation_per_molecule_eV": {"rev-vdW-DF2": -2.02, "r²SCAN+rVV10": -2.18, "optB88-vdW": -2.65, "BEEF-vdW": -1.42}, "energy_per_area_in_rev-vdW-DF2_eV_per_nm²": -9.2, "work_function_of_the_clean_slab_eV": {"rev-vdW-DF2": 5.09, "r²SCAN+rVV10": 4.96, "optB88-vdW": 5.08, "BEEF-vdW": 4.98}, "tilt_of_each_tail_degrees": [38], "thickness_Å": 20.6, "gauche_bonds_within_the_cell's_tails": 0, "each_molecule's_bonds_to_the_face_Å": ["N–Cu 2.19"], "packings_relaxed_with_the_potential": 72, "DFT's_other_packings_above_it_eV_per_molecule": [0.0, 0.02]}, {"molecules_per_nm²": 3.64, "area_per_molecule_Å²": 27.4, "molecules_in_the_cell": 1, "k_points": "7×10", "energy_of_the_equation_per_molecule_eV": {"rev-vdW-DF2": -2.05, "r²SCAN+rVV10": -2.28, "optB88-vdW": -2.69, "BEEF-vdW": -1.23}, "energy_per_area_in_rev-vdW-DF2_eV_per_nm²": -7.5, "work_function_of_the_clean_slab_eV": {"rev-vdW-DF2": 5.07, "r²SCAN+rVV10": 4.95, "optB88-vdW": 5.08, "BEEF-vdW": 4.99}, "tilt_of_each_tail_degrees": [53], "thickness_Å": 16.0, "gauche_bonds_within_the_cell's_tails": 0, "each_molecule's_bonds_to_the_face_Å": ["N–Cu 2.18"], "packings_relaxed_with_the_potential": 76, "DFT's_other_packings_above_it_eV_per_molecule": [0.04, 0.07]}], "between_the_densities": {"molecules_per_nm²_with_the_lowest_energy_per_molecule": {"rev-vdW-DF2": 3.64, "r²SCAN+rVV10": 3.64, "optB88-vdW": 3.64, "BEEF-vdW": 4.55}, "one_density_is_within_0.05_eV_of_the_lowest_in_every_method": false, "energy_of_each_added_molecule_eV": {"from 3.64 to 4.55 per nm²": {"rev-vdW-DF2": -1.9, "r²SCAN+rVV10": -1.8, "optB88-vdW": -2.5, "BEEF-vdW": -2.2}, "from 4.55 to 5.21 per nm²": {"rev-vdW-DF2": -1.5, "r²SCAN+rVV10": -1.6, "optB88-vdW": -2.3, "BEEF-vdW": -1.1}}, "note": "An added molecule's energy is a small difference between two layers, which magnifies their errors several times."}, "structure_of_one_layer": {"molecules_per_nm²": 4.55, "cell_Å": [[5.035, 0.0, 0.0], [2.518, 4.36, 0.0], [0.0, 0.0, 48.0]], "atoms_Å": ["Cu 3.78 3.63 1.00 held", "Cu 5.04 2.91 3.06 held", "Cu 6.30 2.17 5.10", "Cu 2.52 1.45 7.16", "Cu 2.52 1.45 1.00 held", "Cu 3.78 0.73 3.06 held", "Cu 5.05 -0.02 5.13", "Cu 3.77 3.62 7.37", "Cu 6.29 3.63 1.00 held", "Cu 2.52 2.91 3.06 held", "Cu 3.78 2.19 5.13", "Cu 5.04 1.44 7.15", "Cu 5.04 1.45 1.00 held", "Cu 1.26 0.73 3.06 held", "Cu 2.51 -0.01 5.13", "Cu 6.30 3.62 7.16", "N 4.03 3.56 9.54", "C 3.63 4.74 10.33", "C 4.20 4.82 11.74", "C 3.82 6.13 12.43", "C 4.46 6.32 13.80", "C 4.09 7.64 14.47", "C 4.76 7.86 15.82", "C 4.39 9.19 16.47", "C 5.07 9.43 17.82", "C 4.71 10.76 18.46", "C 5.40 11.00 19.80", "C 5.03 12.33 20.45", "C 5.73 12.57 21.79", "C 5.36 13.90 22.45", "C 6.05 14.12 23.79", "C 5.67 15.45 24.45", "C 6.33 15.67 25.81", "C 5.95 17.00 26.46", "C 6.59 17.21 27.83", "H 5.05 3.43 9.56", "H 3.59 2.69 9.88", "H 2.52 4.77 10.34", "H 3.95 5.63 9.74", "H 3.86 3.96 12.35", "H 5.30 4.74 11.68", "H 2.72 6.20 12.52", "H 4.12 6.98 11.78", "H 5.56 6.25 13.71", "H 4.17 5.48 14.47", "H 2.99 7.70 14.58", "H 4.35 8.48 13.79", "H 5.86 7.80 15.70", "H 4.49 7.03 16.51", "H 3.29 9.24 16.61", "H 4.64 10.02 15.78", "H 4.82 8.60 18.51", "H 6.17 9.38 17.68", "H 4.96 11.59 17.77", "H 3.61 10.81 18.60", "H 5.14 10.17 20.50", "H 6.49 10.94 19.67", "H 5.28 13.16 19.76", "H 3.93 12.38 20.60", "H 6.83 12.52 21.65", "H 5.48 11.74 22.48", "H 4.26 13.95 22.58", "H 5.62 14.73 21.76", "H 7.14 14.08 23.66", "H 5.79 13.29 24.48", "H 5.93 16.28 23.77", "H 4.57 15.50 24.57", "H 7.44 15.62 25.70", "H 6.06 14.85 26.50", "H 6.24 17.83 25.78", "H 4.85 17.06 26.55", "H 7.69 17.18 27.77", "H 6.28 16.43 28.54", "H 6.31 18.19 28.27"]}, "run_times": ["rev-vdW-DF2 relaxation of a molecule in VASP, with the learned potential PET-MAD-S choosing the steps, 2 runs (58 atoms): 467 to 495 s each on 32 vCPUs (AMD EPYC).", "single points of a molecule in VASP, in rev-vdW-DF2, optB88-vdW, BEEF-vdW (58 atoms): 461 s on 32 vCPUs (AMD EPYC).", "single points of a molecule in VASP, in r²SCAN+rVV10 (58 atoms): 605 s on 32 vCPUs (AMD EPYC).", "search over packings with the learned potential PET-MAD-S and D3 (144 atoms): 1,416 s on 32 vCPUs (AMD EPYC).", "rev-vdW-DF2 relaxation in VASP, with the learned potential PET-MAD-S choosing the steps, 11 runs (74 to 144 atoms): 3,127 to 36,196 s each on 32 vCPUs (AMD EPYC).", "rev-vdW-DF2 relaxation in VASP, with the learned potential PET-MAD-S choosing the steps, 7 runs (16 to 28 atoms): 798 to 1,694 s each on 16 vCPUs (AMD EPYC, Intel Xeon).", "single points in VASP, in rev-vdW-DF2, optB88-vdW, BEEF-vdW, 4 runs (74 to 144 atoms): 1,854 to 6,358 s each on 32 vCPUs (AMD EPYC, Intel Xeon).", "single points in VASP, in r²SCAN+rVV10, 6 runs (16 to 144 atoms): 1,328 to 7,671 s each on 32 vCPUs (AMD EPYC, Intel Xeon).", "single points in VASP, in rev-vdW-DF2, with spin, 3 runs (74 to 144 atoms): 686 to 1,594 s each on 32 vCPUs (AMD EPYC, Intel Xeon).", "single points in VASP, in rev-vdW-DF2, optB88-vdW, BEEF-vdW, 4 runs (16 to 28 atoms): 1,782 to 4,387 s each on 16 vCPUs (AMD EPYC).", "search over packings with the learned potential PET-MAD-S and D3, 2 runs (74 to 78 atoms): 389 to 595 s each on 16 vCPUs (AMD EPYC)."]}